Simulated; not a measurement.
{"series": "Local modes of v_N–H_i in β-Si₃N₄, by charge", "what_changes": "the charge", "about": "These values are gathered from the members' own records, and the series may have further members that aren't given here. A pair of members is compared in the methods that have both. The methods disagree on it if two put it in opposite orders, each by more than any stated margin, and it's otherwise too close to tell if one is within that margin. Signs are counted likewise. A percentage is null where the mean size is within the margin. Agreement between methods doesn't show that they're right.", "quantities": [{"quantity": "the harmonic wavenumber of the highest local vibrational mode of the defect's light atoms and their neighbours, in cm⁻¹", "methods_and_checks": ["Plane-wave PAW DFT in VASP, by finite displacements, in cells of 64 to 224 sites. Each method relaxes the defect itself, on one fixed lattice. A mode counts as local only outside the host's phonon bands, so a defect with none may still vibrate faster than one whose mode lies in a gap between them. Another method's value is for the mode that is highest in r²SCAN, though it may not be that method's own highest. It's r²SCAN's value times their ratio, which may be from a smaller cell or fewer k-points. A small v is a vacancy. For modes of H, r²SCAN passed a check against 43 measured lines, mostly stretches, in Si, Ge, III–V and II–VI compounds and oxides. Taking the anharmonic fundamental where one is given, it was 3.3% off on average and 12% at worst, and its changes between defects in one host were 15% off, with the right sign in all 61 that were over 3%. Ten of those stretches have only a harmonic value, which was 5% too high on average. With the same anharmonic shifts, HSE06 was about 4% off (mostly too high), PBEsol 6% (mostly too low) and RPBE 3%."], "members": [{"member": "-3", "note": "In r²SCAN it lies 58% above the host's phonon bands. The light atom with the largest share is H (97%), which is nearest to Si at 1.56 Å.", "r²SCAN": 1769.0, "HSE06": 1768.0, "PBEsol": 1642.0, "RPBE": 1699.0}, {"member": "-2", "note": "In r²SCAN it lies 68% above the host's phonon bands. The light atom with the largest share is H (97%), which is nearest to Si at 1.54 Å.", "r²SCAN": 1885.0, "HSE06": 1888.0, "PBEsol": 1775.0, "RPBE": 1848.0}, {"member": "+2", "note": "In r²SCAN it lies 9% above the host's phonon bands. The light atom with the largest share is H (69%), which is nearest to Si at 1.75 Å and Si at 1.77 Å.", "r²SCAN": 1221.0, "HSE06": 1213.0, "PBEsol": 1235.0, "RPBE": 1256.0}], "agreement": {"margin": 10.0, "all methods": {"on_each_member's_sign": {"agree": 3, "disagree": 0}, "on_each_pair's_order": {"agree": 3, "disagree": 0}}, "HSE06 against r²SCAN": {"on_each_member's_sign": {"agree": 3, "disagree": 0}, "on_each_pair's_order": {"agree": 3, "disagree": 0}, "mean_difference": -2.0, "mean_absolute_difference_as_percent_of_the_mean_size": 0.2, "mean_absolute_difference_in_changes_between_members_as_percent_of_their_mean_size": 1.7}, "PBEsol against r²SCAN": {"on_each_member's_sign": {"agree": 3, "disagree": 0}, "on_each_pair's_order": {"agree": 3, "disagree": 0}, "mean_difference": -74.3, "mean_absolute_difference_as_percent_of_the_mean_size": 5.1, "mean_absolute_difference_in_changes_between_members_as_percent_of_their_mean_size": 21.2}, "RPBE against r²SCAN": {"on_each_member's_sign": {"agree": 3, "disagree": 0}, "on_each_pair's_order": {"agree": 3, "disagree": 0}, "mean_difference": -24.0, "mean_absolute_difference_as_percent_of_the_mean_size": 2.9, "mean_absolute_difference_in_changes_between_members_as_percent_of_their_mean_size": 15.8}}}]}